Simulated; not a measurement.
{"formula": "HfNi2As", "space_group": "P6_3/mmc", "property": "plasma frequency and Fermi velocity", "method": {"name": "r²SCAN", "program": "The DFT code and BoltzTraP2 26.3.1", "known_error": "In our tests on 28 metals, its plasma frequencies missed the measured ones by 13% in the median and were mostly too high, most of all in the magnets Fe and FeSn, at 1.7 and 2.6 times the measured."}, "notes": ["BoltzTraP2 interpolated the bands from 165 irreducible k-points. The sums over the Fermi surface are at 300 K, without spin–orbit coupling. The plasma frequency is Drude's, unscreened. All electrons are taken to have one mean free path λ, which isn't calculated. Correlations that make electrons heavier are left out."], "values": {"plasma_frequency_eV": 3.57, "rms_fermi_velocity_1e5_m_per_s": 3.19, "resistivity_times_mean_free_path_1e-16_ohm_m2": 13.8, "lowest_plasma_frequency_eV": 2.75, "highest_plasma_frequency_eV": 3.92, "resistivity_times_mean_free_path_along_best_axis_1e-16_ohm_m2": 12.1, "resistivity_times_mean_free_path_along_worst_axis_1e-16_ohm_m2": 19.1}, "structure": {"cell": {"a": 3.985, "c": 8.139}, "sites": [["Hf", "2c", "1/3", "2/3", 0.25], ["Ni", "4f", "1/3", "2/3", 0.5892], ["As", "2a", 0, 0, 0]], "relaxed_in": "r²SCAN", "starting_structure": "a guess, made by putting other elements into another crystal's structure, and relaxing or resizing it with learned potentials"}, "ground_state": {"method": "r²SCAN", "program": "dft", "energy_above_hull_meV_per_atom": 62, "magnetic_order": "none"}, "notes_on_the_results": {"notes": ["The plasma frequency is 3.92 eV in the ab plane and 2.75 along c, with a root mean square of 3.57. On their own k-mesh, these sums have 0.67 states per eV and atom at the Fermi level.", "The resistivity times λ is 12.1 × 10⁻¹⁶ Ω m² in the ab plane and 19.1 along c, with a harmonic mean of 13.8."]}, "run_times": {"this_property": ["r²SCAN single point with band energies, 2 runs (8 atoms, 500 k-points): 13 s (bands at 76 k-points) and 18 s (bands at 165 k-points) on 4 vCPUs (AMD EPYC).", "r²SCAN single point with band energies (8 atoms, 500 k-points, bands at 320 k-points): 12 s on 16 vCPUs (AMD EPYC).", "BoltzTraP2, band interpolation and Boltzmann transport, 2 runs (8 atoms, 6 bands): 5 s (76 irreducible k-points) and 5 s (165 irreducible k-points) on 4 vCPUs (AMD EPYC).", "Together these used 5.9 vCPU-minutes."]}}